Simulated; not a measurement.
{"series": "Adsorption of the compounds MCl4 on hydroxylated anatase TiO₂(001), with 4.7 terminal OH per nm²", "what_changes": "the central atom M", "about": "These values are gathered from the members' own records, and the series may have further members that aren't given here. A pair of members is compared in the methods that have both. The methods disagree on it if two put it in opposite orders, each by more than any stated margin, and it's otherwise too close to tell if one is within that margin. Signs are counted likewise. A percentage is null where the mean size is within the margin. Agreement between methods doesn't show that they're right.", "quantities": [{"quantity": "adsorption energy, in eV", "methods_and_checks": ["Plane-wave PAW DFT, with one adsorbate in a periodic slab's cell. A learned potential proposed the poses, r²SCAN+rVV10 relaxed the best, and the other functionals took its lowest structure, which they relaxed again on metals and left as it was elsewhere, so another form may be lower in them. Each value is for the lowest structure found in which the adsorbate stays whole, counted from the clean slab and the free adsorbate, and is negative for binding. A member that reacted in every start, or in effect in its lowest structure, is missing. Reactions weren't searched for and no barrier was calculated, so a member with no remark on a lower product may be only metastable too. Members can also differ in their cell, as each one's coverage shows, and unlike surfaces in their slab's thickness and in how fully they're ended."], "members": [{"member": "SiCl4", "note": "0.8 per nm²; Cl bonded to the surface's Ti at 2.48 Å, hydrogen-bonded; its class is unchecked against measurements", "r²SCAN+rVV10": -0.75, "rev-vdW-DF2": -0.45, "RPBE-D3": -0.19, "HSE06-D3": -0.85, "ωB97M-V": -0.77}, {"member": "TiCl4", "note": "0.8 per nm²; Ti bonded to the surface's O at 1.75 Å, hydrogen-bonded, with 1 O–H bond of the slab opened; its class is unchecked against measurements", "r²SCAN+rVV10": -1.51, "rev-vdW-DF2": -1.13, "RPBE-D3": -0.98, "HSE06-D3": -1.72, "ωB97M-V": -1.66}, {"member": "GeCl4", "note": "0.8 per nm²; hydrogen-bonded; its class is unchecked against measurements", "r²SCAN+rVV10": -0.5, "rev-vdW-DF2": -0.41, "RPBE-D3": -0.51, "HSE06-D3": -0.67, "ωB97M-V": -0.53}, {"member": "ZrCl4", "note": "0.8 per nm²; Zr bonded to the surface's O at 2.12 Å; its class is unchecked against measurements", "r²SCAN+rVV10": -1.87, "rev-vdW-DF2": -1.24, "RPBE-D3": -0.59, "HSE06-D3": -1.83, "ωB97M-V": -2.03}, {"member": "SnCl4", "note": "0.8 per nm²; Sn bonded to the surface's O at 2.22 Å, hydrogen-bonded; its class is unchecked against measurements", "r²SCAN+rVV10": -0.83, "rev-vdW-DF2": -0.63, "RPBE-D3": -0.59, "HSE06-D3": -0.96, "ωB97M-V": -0.8}, {"member": "HfCl4", "note": "0.8 per nm²; Hf bonded to the surface's O at 2.09 Å; its class is unchecked against measurements", "r²SCAN+rVV10": -1.84, "rev-vdW-DF2": -1.2, "RPBE-D3": -0.54, "HSE06-D3": -1.78, "ωB97M-V": -2.0}], "agreement": {"margin": 0.05, "all methods": {"on_each_member's_sign": {"agree": 6, "disagree": 0}, "on_each_pair's_order": {"agree": 7, "disagree": 3, "too_close_to_tell": 5}}, "rev-vdW-DF2 against r²SCAN+rVV10": {"on_each_member's_sign": {"agree": 6, "disagree": 0}, "on_each_pair's_order": {"agree": 13, "disagree": 0, "too_close_to_tell": 2}, "mean_difference": 0.373, "mean_absolute_difference_as_percent_of_the_mean_size": 30.7, "mean_absolute_difference_in_changes_between_members_as_percent_of_their_mean_size": 38.1}, "RPBE-D3 against r²SCAN+rVV10": {"on_each_member's_sign": {"agree": 6, "disagree": 0}, "on_each_pair's_order": {"agree": 8, "disagree": 3, "too_close_to_tell": 4}, "mean_difference": 0.65, "mean_absolute_difference_as_percent_of_the_mean_size": 53.7, "mean_absolute_difference_in_changes_between_members_as_percent_of_their_mean_size": 89.8}, "HSE06-D3 against r²SCAN+rVV10": {"on_each_member's_sign": {"agree": 6, "disagree": 0}, "on_each_pair's_order": {"agree": 14, "disagree": 0, "too_close_to_tell": 1}, "mean_difference": -0.085, "mean_absolute_difference_as_percent_of_the_mean_size": 9.7, "mean_absolute_difference_in_changes_between_members_as_percent_of_their_mean_size": 18.6}, "ωB97M-V against r²SCAN+rVV10": {"on_each_member's_sign": {"agree": 6, "disagree": 0}, "on_each_pair's_order": {"agree": 13, "disagree": 0, "too_close_to_tell": 2}, "mean_difference": -0.0817, "mean_absolute_difference_as_percent_of_the_mean_size": 7.5, "mean_absolute_difference_in_changes_between_members_as_percent_of_their_mean_size": 13.8}}}]}